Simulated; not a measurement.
{"reaction": "CH3C(O)OH + Si(NH2)4 → NH3 + Si(NH2)3(OC(O)(CH3))", "site": "Si(NH2)4 stands for an amino group. The surface is silicon nitride.", "what": "Exchange. It breaks H–O and Si–N, and makes H–N and Si–O.", "about": "In area-selective deposition, unwanted growth often starts at a few sites or flaws of the surface that should stay bare. This is one first reaction at such a site, of a precursor, a fragment of one, an inhibitor, a co-reactant or a by-product. The second reactant is a small molecule that stands for one site of a surface, and its other groups only cap the bonds that would go on into the solid. It's free in the gas, so it lacks the solid's stiffness, crowding and neighbouring sites, and a cap that bends round and binds can set a value or a trend. Each molecule is taken as a monomer, though some dimerise, as many of Al's do. The entropies and rates are those of two free molecules, so they don't give a chance of sticking to a surface. The reaction was listed by rule, so the same pair may react faster in another way, and its molecules may never have been made. A complex may be held by a cap, and needn't be the lowest. Formulas show which atoms were joined at the start, and no multiple bonds.", "method": {"program": "PySCF 2.15.1, in Gaussian basis sets with density fitting. Elements beyond Kr have scalar-relativistic core potentials, and lighter ones no relativity.", "search": "The learned potential OrbMol-v2 searched each molecule's shapes, conformers and spins. It sought the path from random guesses with the bonds half made, and by drawing the free molecules together, and followed each saddle down on both sides. Isomers of one complex are taken to interconvert freely.", "structures": "The lowest few forms of each molecule and the lowest path's saddles were relaxed in ωB97X-D3(BJ), in def2-TZVP with def2-SVP on C and H. So were that path's intermediates, and the reactants' complex and the deepest one where the potential binds them by over 34 kJ/mol, in one whole spin. That functional also gave the harmonic vibrations (by finite differences), the dipoles, the Mayer bond orders and the Hirshfeld charges, whose free atoms are spherical, spin-restricted Hartree–Fock ones.", "energies": "Single points on those structures in def2-TZVPD, with no counterpoise correction. ωB97M-V is the main method, and each molecule has the spin that is lowest in it. Open shells are unrestricted, and so is a singlet saddle, pair's complex or molecule with a partly filled d shell, where ωB97X-D3(BJ) finds that lower. Those states were tested for stability only in that functional, from which the others start. The d⁰ molecules of Cr, Ru and Os were tested too, unless a doubt says otherwise, but are taken as open shells only where all four functionals prefer that by 8 kJ/mol or more, since exact exchange favours it. Other singlet molecules are restricted and untested. r²SCAN has no exact exchange, and usually puts barriers too low. Spin–orbit coupling is left out, but for the levels of free O, OH and halogen atoms, which are from separate first-order PBE0 runs in our DFT code.", "CCSD(T)": "On restricted Hartree–Fock orbitals with a frozen core, in def2-TZVPP, plus MP2's change on going to def2-QZVPP. It isn't extrapolated to a complete basis. Transition metals' outer s and p shells, and the d shells of Ga to Br and In to I, are correlated in these valence bases with no counterpoise correction, which overbinds their saddles and complexes (by up to 26 kJ/mol, or 39%, in a few tests in MP2).", "thermal_terms": "Ideal gases at 1 bar, of rigid rotors with unscaled harmonic vibrations, each in one conformer. The entropy of modes under about 100 cm⁻¹ is damped by Grimme's formula. All the methods share these terms.", "rates": "Transition-state theory from the free reactants over each saddle, with Eckart's tunnelling. That is in series with their meeting, as hard spheres 5 Å across, and with the products' parting, by detailed balance with such a meeting (or for a single product, with its falling apart at kT/h). They're forward rates, in the limit of high pressure, with any complex in a steady state. An error of 10 kJ/mol changes one eightfold at 300 °C. The shared entropies' error can be tenfold too, and isn't in the spread."}, "known_errors": ["Against measurements on small molecules, ωB97M-V missed three of our five marks. Its reaction enthalpies are off by 7 kJ/mol on average (8%) in 27 cases with no transition metal, which passed, and by 20 (24%) in 14 with one, which missed. Its 16 rates of abstraction are off threefold on average, which passed. Its 12 other rates are off twentyfold, and their changes between like cases by 106%, which missed. The worst are its only two of transition metals: Ti(NMe2)4 with NH3 is ten million times too slow, for no known reason, and Fe(CO)4 with H2, which changes spin, 20,000 times too fast. Its 20 activation energies are off by 7 kJ/mol (42%), which missed. In that order CCSD(T), which lacks that Ti case, is off by 6%, 16%, elevenfold, eightfold and 21%. Four more cases have no calculated rate. Nearly all the rates are of silanes and germanes, and none is of Mo, W, Ru, Rh or Ir, nor of an exchange between centres, a silylation, an addition to an oxo or a transfer of O.", "In 47 random cases with a rate, most of them small, a separate search from other random starts gave one over ten times higher in 1 (2%), by 300,000 times, and over ten times lower in 2.", "DFT refines only the potential's lowest saddle for a stage, unless that fails. ", "No site's model was checked against a measurement on a surface. So a small difference between two sites may be chance."], "molecules": {"CH3C(O)OH": {"spin": "singlet", "reacting_bonds": ["H–O 0.97 Å, order 0.95"], "dipole_D": 1.77, "symmetry_number": 1}, "Si(NH2)4": {"spin": "singlet", "reacting_bonds": ["Si–N 1.72 Å, order 1.18"], "charges_e": ["Si +0.46"], "dipole_D": 0.01, "symmetry_number": 4}, "NH3": {"spin": "singlet", "reacting_bonds": ["H–N 1.01 Å, order 1.00"], "dipole_D": 1.7, "symmetry_number": 3}, "Si(NH2)3(OC(O)(CH3))": {"spin": "singlet", "reacting_bonds": ["Si–O 1.70 Å, order 0.93; summed over that group's 2 donor atoms, 1.00"], "charges_e": ["Si +0.50"], "dipole_D": 1.3, "symmetry_number": 1}}, "reaction_enthalpy_at_298_K_kJ_mol": {"ωB97M-V": -46.1, "PW6B95-D3(BJ)": -46.3, "PBE0-D3(BJ)": -42.3, "r²SCAN-D4": -46.6, "CCSD(T)": -46.0, "range": "4.3 kJ/mol, 9% of their mean size", "signs": "agree"}, "of_which_zero_point_kJ_mol": -4.7, "reaction_entropy_at_298_K_J_mol_K": -8.9, "ωB97M-V_reaction_free_energy_at_1_bar_kJ_mol": {"100 °C": -42.2, "200 °C": -40.5, "300 °C": -38.6, "400 °C": -36.6}, "paths": [{"whole_spin": "singlet", "tries": 224, "path": "The lowest found. A lower one may exist.", "stages": [{"saddle_between": "the reactants' complex and the products' complex, by descents in DFT", "imaginary_mode_cm-1": "116i", "enthalpy_over_the_free_reactants_at_298_K_kJ_mol": {"ωB97M-V": -17.7, "PW6B95-D3(BJ)": -16.3, "PBE0-D3(BJ)": -25.4, "r²SCAN-D4": -28.8, "CCSD(T)": -12.4, "range": "16.4 kJ/mol, 82% of their mean size", "signs": "agree"}, "of_which_zero_point_kJ_mol": 2.8, "entropy_at_298_K_J_mol_K": -174.8, "parting": ["H–O 1.40 Å, order 0.37", "Si–N 1.85 Å, order 0.82"], "forming": ["H–N 1.14 Å, order 0.71", "Si–O 2.47 Å, order 0.21"], "charge_on_the_first_reactants_atoms_e": -0.26, "structure_Å": "C 0.00 0.00 0.00; H 1.02 0.09 -0.41; H 0.04 -0.46 1.00; H -0.57 -0.64 -0.69; C -0.64 1.38 0.05; O -0.94 1.87 1.17; O -0.83 1.97 -1.05; H -1.40 3.18 -0.66; N -3.21 2.98 2.03; H -3.83 3.24 2.78; H -3.00 2.00 2.01; Si -1.96 4.07 1.63; N -2.66 5.59 2.06; H -2.13 6.44 2.09; H -3.65 5.76 1.99; N -0.36 4.26 2.22; H -0.23 4.85 3.02; H 0.23 3.45 2.23; N -1.86 4.12 -0.21; H -1.30 4.92 -0.50; H -2.79 4.25 -0.60"}], "lowest_complexes_found": [{"what": "the reactants' complex", "enthalpy_over_the_free_reactants_at_298_K_kJ_mol": {"ωB97M-V": -45.6, "PW6B95-D3(BJ)": -42.9, "PBE0-D3(BJ)": -51.4, "r²SCAN-D4": -51.2, "range": "8.5 kJ/mol, 18% of their mean size", "signs": "agree"}, "entropy_at_298_K_J_mol_K": -148.0, "parting": ["H–O 1.01 Å, order 0.86", "Si–N 1.76 Å, order 1.02"], "forming": ["H–N 1.74 Å, order 0.16", "Si–O 3.61 Å, order 0.00"], "charge_on_the_first_reactants_atoms_e": -0.09}]}], "rates": {"°C": [100, 200, 300, 400], "log10_rate_constant_cm3_per_molecule_and_s": {"ωB97M-V": [-13.2, -13.6, -13.9, -14.1], "PW6B95-D3(BJ)": [-13.4, -13.8, -14.0, -14.2], "PBE0-D3(BJ)": [-12.1, -12.8, -13.2, -13.5], "r²SCAN-D4": [-11.6, -12.4, -12.9, -13.2], "CCSD(T)": [-13.9, -14.2, -14.4, -14.5], "range": [2.3, 1.8, 1.5, 1.3]}, "ωB97M-V_log10_chance_per_collision": [-3.7, -4.2, -4.5, -4.8], "ωB97M-V_limited_at_300_°C_by": "a saddle", "ωB97M-V_tunnelling_factor_at_the_highest_saddle": [1.0, 1.0, 1.0, 1.0]}, "doubts": ["Some of these results are doubtful; see the notes after them."], "notes_on_the_results": {"doubts": ["Its highest saddle lies below the free reactants in electronic energy, where transition-state theory overstates the rate. No barrier was sought on the way into the complex before it."]}, "run_times": ["search over shapes, conformers and spins, with the learned potential OrbMol-v2, 4 runs (4 to 17 atoms): 12 to 159 s each on 4 vCPUs (AMD EPYC).", "ωB97X-D3(BJ) relaxations and vibrations, and single points in four functionals, in PySCF, 2 runs (4 to 8 atoms): 16 to 142 s each on 4 vCPUs (AMD EPYC).", "ωB97X-D3(BJ) relaxations and vibrations, and single points in four functionals, in PySCF, 2 runs (13 to 17 atoms): 249 to 1,698 s each on 8 vCPUs (AMD EPYC, Intel Xeon).", "search for a reaction's path, with the learned potential OrbMol-v2, 2 runs (21 atoms): 540 to 581 s each on 16 vCPUs (Intel Xeon).", "ωB97X-D3(BJ) saddle search and vibrations, and single points in four functionals, in PySCF (21 atoms): 2,921 s on 16 vCPUs (AMD EPYC).", "ωB97X-D3(BJ) relaxation of a complex, its vibrations, and single points in four functionals, in PySCF (21 atoms): 1,010 s on 16 vCPUs (AMD EPYC).", "CCSD(T) in a triple-zeta basis, and MP2 in that and a quadruple-zeta one, in PySCF (21 atoms): 4,821 s on 32 vCPUs (AMD EPYC).", "CCSD(T) in a triple-zeta basis, and MP2 in that and a quadruple-zeta one, in PySCF, 2 runs (8 to 13 atoms): 94 to 657 s each on 8 vCPUs (AMD EPYC).", "CCSD(T) in a triple-zeta basis, and MP2 in that and a quadruple-zeta one, in PySCF (4 atoms): 8 s on 4 vCPUs (AMD EPYC).", "CCSD(T) in a triple-zeta basis, and MP2 in that and a quadruple-zeta one, in PySCF (17 atoms): 2,218 s on 16 vCPUs (Intel Xeon)."]}